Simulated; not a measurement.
{"material": "P6₃/mcm Zr₅Al₃C(10-11) on F-43m SiC(110)", "family": "metals on semiconductors and insulators", "design": {"substrate": "SiC", "film": "Zr5Al3C", "fit": 1}, "method": "One abrupt interface between two stoichiometric slabs in vacuum, at 0 K, with the film strained to the substrate. Indices are on the axes of each space group's standard setting. Each crystal was relaxed beforehand in r²SCAN+rVV10 in VASP. The learned potential PET-MAD ranked its faces and endings, and with D3 chose the arrangement, and but for magnetic metals and some other magnets set the film's thinning and inner displacements and each slab's far face, which DFT holds as they are. r²SCAN+rVV10 in our DFT code (PAW, 480 eV, dipole correction) relaxed up to 6 Å on each side of the interface, and the same atoms of each slab alone, for up to three pairs of endings. The values are those of the pair with the highest work of separation less the cost of its two cuts, which is the potential's less what the bare slabs gain in DFT. Band edges are those of the unstrained bulk crystals in HSE06, plus any spin–orbit shift from r²SCAN in VASP, lined up by the atoms' potentials in each slab's middle, and followed to the interface along any field there.", "check_against_measurements": {"summary": "The barriers were compared with published measurements on 249 pairs, whatever face was measured and with a pair's two barriers related by its measured gap, and were 0.45 eV off for electrons and 0.53 for holes (root mean square), with the largest misses on wide gaps. Their differences between two substrates under one metal beat predicting none, though for electrons only narrowly without the gaps of over 5 eV, but those between two metals on one substrate didn't: they were 0.44 eV off against 0.38, though 70% of those measured at 0.2 eV or more had the right sign. The works were compared with those of 62 pairs, mostly from liquid drops on ceramics or glass and then raised by 28% (the median by which the solid metals' calculated surface energies exceed their liquids' measured surface tensions), and were 0.76 J/m² too high on average, most of all on nitrides, SiC and diamond, and their differences were worse than predicting none (1.04 against 0.54 J/m²). The dipole is unchecked. Where two metals' barriers were calculated to differ by 0.65 eV or more, the measured difference was typically a third of that, so a ranking of metals is the calculation's, and may not hold in real contacts. The 25 electron barriers that were calculated at 0.6 eV or less, with 1.5 eV or more for holes, were 0.5 eV too low on average. About a fifth of the library was added after this comparison: most of its magnets, ordered alloys and semimetals, every crystal of over 24 atoms, and those with Pr, Nd or a noble gas. Eleven electron barriers with those metals, seven of them Cr's, were then 0.77 eV off, or 0.43 without Cr on BN, which was 2.2 eV too low. Three more were stopped unfinished.", "properties": {"electron barrier": {"bar": "missed, with an error in a change of substrate of 0.63 eV, against a bar of 0.40 and 1.31 for predicting no change", "least_change_taken_as_resolved": "0.65 eV"}, "hole barrier": {"bar": "missed, with an error in a change of substrate of 0.80 eV, against a bar of 0.40 and 1.71 for predicting no change", "least_change_taken_as_resolved": "0.8 eV"}}, "failed": {"a barrier's change between two metals on one substrate": "an error of 0.44 eV, against a bar of 0.40 and 0.38 for predicting no change", "work of separation": "an error in a change of 1.04 J/m², against a bar of 0.45 and 0.54 for predicting no change"}}, "known_limit": "Against measurements of liquid metals on crystals with a gap, this method's works of separation did worse than predicting no change. They are those of ideal, clean faces, and can be many times the measured ones, above all on diamond, SiC and nitrides. Our DFT code often warns that a k-mesh, which is shifted off Γ, lacks the crystal's symmetry. For 107 bulk crystals with that warning, the HSE06 gaps were within 0.1 eV of VASP's. Its effect on the slabs is untested.", "warnings": ["Nothing tests how far the two crystals would react in time, or whether this interface could be grown. Other faces, endings or oxygen contents can give very different values."], "caution": "Some of these results are doubtful; see the notes after them.", "substrate": {"formula": "SiC", "space_group": "F-43m", "lattice_lengths_A": [4.35, 4.35, 4.35], "face": "(110)", "cells_in_the_ending": 1, "outer_planes_before_relaxing": "SiC, SiC at 1.5 Å", "on_the_relaxed_bare_face": "each element's outermost atom lies at a depth of 0.0 Å for C and 0.2 Å for Si", "hse06_gap_eV": 2.22, "r2scan_rvv10_gap_without_spin_orbit_coupling_eV": 1.68, "spin_orbit_coupling_included": false, "bare_ionisation_energy_eV": 6.72, "bare_electron_affinity_eV": 4.49}, "film": {"formula": "Zr5Al3C", "space_group": "P6_3/mcm", "lattice_lengths_A": [8.297, 8.297, 5.617], "face": "(10-11)", "cells_in_the_ending": 1, "outer_planes_before_relaxing": "Zr₂C, ZrAl at 0.8 Å, ZrAl at 1.2 Å, ZrAl at 1.6 Å", "on_the_relaxed_bare_face": "each element's outermost atom lies at a depth of 0.0 Å for C, 0.1 Å for Zr and 0.7 Å for Al", "note": "The lattice lengths are the unstrained crystal's, and the bare levels the strained film's.", "bare_work_function_eV": 3.46}, "fit": "1 cell of Zr₅Al₃C(10-11) on 6 of SiC(110), with [1-210] along [001], in 80.3 Å² and 198 atoms; the film is strained by +4.9% and +1.2% in the plane and −2.4% along its normal", "values": {"electron_barrier_eV": 0.53, "hole_barrier_eV": 1.7, "work_of_separation_J_per_m2": 3.42, "shortest_distance_across_A": 1.89, "interface_dipole_eV": -1.56}, "standard_errors": {"work_of_separation_J_per_m2": 0.02, "electron_barrier_eV": 0.04, "hole_barrier_eV": 0.04, "interface_dipole_eV": 0.11, "shortest_distance_across_A": 0.07}, "definitions": {"electron_barrier_eV": "The substrate's conduction edge less the Fermi level.", "hole_barrier_eV": "The Fermi level less the substrate's valence edge.", "work_of_separation_J_per_m2": "The energy to part the interface into two relaxed slabs, with the film still strained.", "shortest_distance_across_A": "The shortest distance between an atom of the substrate and one of the film.", "interface_dipole_eV": "How far joining raises the film's levels against the substrate's, from where a common vacuum level puts them.", "standard_errors": "Rough allowances for tied endings, a field in a slab, charge in r²SCAN's bands or a semimetal's gap on the k-mesh. They aren't statistical, and leave out the method's own error."}, "search": ["the learned potential PET-MAD, with D3's dispersion, relaxed 48 placings of 3 pairs of endings, and has a work of separation of 3.53 J/m² for this one", "SiC ends, before relaxing and in one cell of its face, in SiC, SiC at 1.5 Å", "Zr₅Al₃C ends, before relaxing and in one cell of its face, in Zr₂C, ZrAl at 0.8 Å, ZrAl at 1.2 Å, ZrAl at 1.6 Å"], "other_endings": ["in the same DFT with Zr₅Al₃C ending in ZrAl, Zr₂C at 0.7 Å, ZrAl at 1.4 Å, ZrAl at 1.8 Å, which ranks 0.06 J/m² behind: electron barrier 0.45 eV, hole barrier 1.77 eV, dipole −1.34 eV and work of separation 3.39 J/m², with a bare work function of 3.61 eV for Zr₅Al₃C and Al–C nearest across (its joined cell's furthest atom, of C, moved 1.45 Å; less sure, for states deep in a bare slab's gap, a rearranged joined cell and the start of a reaction or of mixing)", "in the same DFT with Zr₅Al₃C ending in ZrAl, ZrAl at 0.4 Å, ZrAl at 0.8 Å, Zr₂C at 1.5 Å, which ranks 0.13 J/m² behind: electron barrier 0.40 eV, hole barrier 1.82 eV, dipole −1.11 eV and work of separation 3.28 J/m², with a bare work function of 3.79 eV for Zr₅Al₃C and Al–C nearest across (its joined cell's furthest atom, of Al, moved 1.09 Å; less sure, for states deep in a bare slab's gap)", "another pair of endings ties with the first, in this ranking or in the potential's alone, so its values could have come first"], "bonding": "shortest distance across 1.89 Å (C–Si, the film's atom first); contacts within 1.17 times their covalent radii and 0.7 Å of both atoms' shortest: C–Si 1.2 per nm² at 1.89 Å, Al–C 2.5 per nm² at 2.00–2.30 Å, Zr–C 8.7 per nm² at 2.27–2.92 Å, Zr–Si 10.0 per nm² at 2.57–2.88 Å, Al–Si 2.5 per nm² at 2.62–2.64 Å", "structure": {"cell_A": [[0.0, 8.701, 0.0], [-9.228, -4.35, 0.0], [0.0, 0.0, 43.2]], "symbols": "Si C Si C Si C Si C Si C Si C Si C Si C Si C Si C Si C Si C Si C Si C Si C Si C Si C Si C Si C Si C Si C Si C Si C Si C Si C Si C Si C Si C Si C Si C Si C Si C Si C Si C Si C Si C Si C Si C Si C Si C Si C Si C Si C Si C Si C Si C Si C Si C Si C Si C Si C Si C Si C Si C Si C Si C Si C Si C Si C Si C Si C Si C Si C Si C Si C Si C Si C Si C Si C Si C Si C Si C Al Zr Zr Al Zr Al Zr C Zr Al Zr Zr Al Zr Al Zr C Zr Al Zr Zr Al Zr Al Zr C Zr Al Zr Zr Al Zr Al Zr C Zr Al Zr Zr Al Zr Al Zr C Zr Al Zr Zr Al Zr Al Zr C Zr", "substrate_atoms": 144, "positions_from_the_learned_potential_A": [[-4.62, 1.95, 6.78], [-6.15, 1.13, 6.54], [-6.15, 0.0, 8.01], [-4.62, 3.29, 8.05], [-4.62, 2.17, 9.62], [-6.15, 1.08, 9.59], [-6.15, 0.0, 11.13], [-4.62, 3.27, 11.14], [-4.61, 2.18, 12.67], [-6.15, 1.09, 12.67], [-6.15, -0.0, 14.21], [-4.61, 3.26, 14.21], [-4.61, 2.18, 15.75], [-6.15, 1.09, 15.75], [-6.15, -0.0, 17.28], [-4.61, 3.26, 17.28], [-4.62, 2.17, 18.82], [-6.16, 1.08, 18.83], [-6.15, 0.01, 20.38], [-4.61, 3.26, 20.36], [-4.6, 2.2, 21.93], [-6.12, 1.11, 21.93], [-6.09, -0.0, 23.48], [-4.55, 3.29, 23.48], [-4.62, 6.3, 6.78], [-6.15, 5.48, 6.54], [-6.15, 4.35, 8.01], [-4.62, -1.06, 8.05], [-4.62, 6.52, 9.62], [-6.15, 5.43, 9.59], [-6.15, 4.35, 11.13], [-4.62, -1.08, 11.14], [-4.61, 6.53, 12.67], [-6.15, 5.44, 12.67], [-6.15, 4.35, 14.21], [-4.61, -1.09, 14.21], [-4.61, -2.18, 15.75], [-6.15, 5.44, 15.75], [-6.15, 4.35, 17.28], [-4.61, -1.09, 17.28], [-4.61, -2.17, 18.83], [-6.15, 5.44, 18.81], [-6.16, 4.34, 20.33], [-4.62, -1.08, 20.38], [-4.66, -2.19, 21.9], [-6.19, 5.43, 21.85], [-6.17, 4.26, 23.31], [-4.71, -1.26, 23.52], [-1.54, 1.95, 6.78], [-3.08, 1.13, 6.54], [-3.08, 0.0, 8.01], [-1.54, 3.29, 8.05], [-1.54, 2.17, 9.62], [-3.08, 1.08, 9.59], [-3.08, 0.0, 11.13], [-1.54, 3.27, 11.14], [-1.54, 2.18, 12.67], [-3.08, 1.09, 12.67], [-3.08, -0.0, 14.21], [-1.54, 3.26, 14.21], [-1.54, 2.18, 15.75], [-3.08, 1.09, 15.75], [-3.08, -0.0, 17.28], [-1.54, 3.26, 17.28], [-1.54, 2.17, 18.81], [-3.08, 1.08, 18.84], [-3.07, 0.0, 20.39], [-1.55, 3.26, 20.34], [-1.52, 2.18, 21.88], [-3.08, 1.09, 22.01], [-3.16, -0.28, 23.41], [-1.54, 3.35, 23.33], [-1.54, 6.3, 6.78], [-3.08, 5.48, 6.54], [-3.08, 4.35, 8.01], [-1.54, 7.64, 8.05], [-1.54, 6.52, 9.62], [-3.08, 5.43, 9.59], [-3.08, 4.35, 11.13], [-1.54, 7.62, 11.14], [-1.54, 6.53, 12.67], [-3.08, 5.44, 12.67], [-3.08, 4.35, 14.21], [-1.54, 7.61, 14.21], [-1.54, 6.53, 15.75], [-3.08, 5.44, 15.75], [-3.08, 4.35, 17.28], [-1.54, 7.61, 17.28], [-1.54, 6.53, 18.81], [-3.08, 5.45, 18.8], [-3.08, 4.34, 20.3], [-1.53, 7.63, 20.34], [-1.53, 6.52, 21.85], [-3.09, 5.49, 21.76], [-3.02, 4.41, 23.24], [-1.57, 7.51, 23.38], [-7.69, -2.4, 6.78], [-0.0, 1.13, 6.54], [-0.0, 0.0, 8.01], [-7.69, -1.06, 8.05], [-7.69, -2.18, 9.62], [-0.0, 1.08, 9.59], [-0.0, 0.0, 11.13], [-7.69, -1.08, 11.14], [-7.69, -2.18, 12.67], [0.0, 1.09, 12.67], [-9.23, 4.35, 14.21], [-7.69, -1.09, 14.21], [-7.69, -2.18, 15.75], [-9.23, -3.26, 15.75], [-9.23, -4.35, 17.28], [-7.69, -1.09, 17.28], [-7.68, -2.17, 18.83], [-9.22, -3.26, 18.81], [-9.21, 4.36, 20.34], [-7.69, -1.08, 20.38], [-7.7, -2.14, 21.95], [-9.22, -3.24, 21.87], [-0.11, -0.04, 23.35], [-7.68, -0.98, 23.47], [-7.69, 1.95, 6.78], [-0.0, 5.48, 6.54], [-0.0, 4.35, 8.01], [-7.69, 3.29, 8.05], [-7.69, 2.17, 9.62], [-0.0, 5.43, 9.59], [-0.0, 4.35, 11.13], [-7.69, 3.27, 11.14], [-7.69, 2.18, 12.67], [0.0, 5.44, 12.67], [-9.23, -0.0, 14.21], [-7.69, 3.26, 14.21], [-7.69, 2.18, 15.75], [-9.23, 1.09, 15.75], [-9.23, -0.0, 17.28], [-7.69, 3.26, 17.28], [-7.69, 2.17, 18.82], [-0.0, 5.44, 18.81], [-9.23, -0.01, 20.33], [-7.69, 3.25, 20.36], [-7.69, 2.16, 21.92], [-9.23, 1.1, 21.83], [-0.02, 4.36, 23.35], [-7.74, 3.2, 23.45], [-5.24, 3.41, 36.48], [-7.7, -3.54, 36.66], [-1.18, 7.34, 36.07], [-1.15, 1.65, 36.18], [-4.06, 0.89, 36.04], [-6.38, -0.8, 35.83], [-2.52, 4.28, 35.2], [-0.59, 5.4, 35.32], [-7.57, 1.89, 35.12], [-3.63, -1.57, 34.53], [-6.0, 5.35, 34.6], [-8.8, -0.9, 34.24], [-8.79, 4.48, 34.18], [-2.39, 1.02, 33.77], [-4.8, 2.69, 33.87], [-0.85, 6.29, 33.1], [-7.96, 0.99, 33.09], [-5.8, 0.03, 33.0], [-1.8, 3.55, 32.39], [-4.27, 5.25, 32.4], [-7.03, 2.87, 31.99], [-7.09, -2.47, 32.07], [-0.64, 0.93, 31.64], [-3.04, -0.82, 31.63], [-8.32, 0.02, 31.02], [-6.17, 0.96, 30.93], [-4.02, 1.89, 30.83], [-0.07, 7.09, 30.23], [-2.48, 5.34, 30.22], [-5.31, -0.96, 29.85], [-5.26, 4.4, 29.82], [-8.01, -3.2, 29.49], [-1.32, 2.77, 29.58], [-6.51, 1.92, 28.79], [-4.43, 0.95, 28.7], [-2.31, 0.02, 28.78], [-7.42, -0.7, 27.86], [-0.62, 5.15, 28.02], [-3.49, 2.9, 27.69], [-3.3, 6.21, 27.59], [-6.03, 5.49, 27.46], [-8.88, 3.43, 27.79], [-4.68, 0.0, 26.54], [-2.51, 0.97, 26.74], [-0.47, 1.92, 26.85], [-5.32, 2.64, 25.44], [-7.9, 1.02, 25.49], [-1.65, 7.79, 25.67], [-1.63, 4.61, 25.44], [-4.5, 5.45, 25.09], [-7.21, -1.81, 25.25], [-2.66, 1.97, 24.72], [-0.27, 0.9, 24.94], [-7.69, 4.14, 25.48]], "relaxed_positions_A": [[-4.62, 1.95, 6.78], [-6.15, 1.13, 6.54], [-6.15, 0.0, 8.01], [-4.62, 3.29, 8.05], [-4.62, 2.17, 9.62], [-6.15, 1.08, 9.59], [-6.15, 0.0, 11.13], [-4.62, 3.27, 11.14], [-4.61, 2.18, 12.67], [-6.15, 1.09, 12.67], [-6.15, 0.0, 14.21], [-4.61, 3.26, 14.21], [-4.61, 2.18, 15.75], [-6.15, 1.09, 15.75], [-6.15, 0.0, 17.28], [-4.61, 3.26, 17.28], [-4.62, 2.17, 18.83], [-6.16, 1.09, 18.83], [-6.15, 0.01, 20.39], [-4.62, 3.26, 20.38], [-4.61, 2.2, 21.96], [-6.12, 1.1, 21.95], [-6.07, -0.04, 23.49], [-4.55, 3.33, 23.53], [-4.62, 6.3, 6.78], [-6.15, 5.48, 6.54], [-6.15, 4.35, 8.01], [-4.62, -1.06, 8.05], [-4.62, 6.52, 9.62], [-6.15, 5.43, 9.59], [-6.15, 4.35, 11.13], [-4.62, -1.08, 11.14], [-4.61, 6.53, 12.67], [-6.15, 5.44, 12.67], [-6.15, 4.35, 14.21], [-4.61, -1.09, 14.21], [-4.61, -2.18, 15.75], [-6.15, 5.44, 15.75], [-6.15, 4.35, 17.28], [-4.61, -1.09, 17.28], [-4.62, -2.17, 18.82], [-6.15, 5.44, 18.82], [-6.17, 4.34, 20.34], [-4.62, -1.08, 20.37], [-4.66, -2.2, 21.88], [-6.19, 5.42, 21.86], [-6.2, 4.26, 23.33], [-4.68, -1.28, 23.49], [-1.54, 1.95, 6.78], [-3.08, 1.13, 6.54], [-3.08, 0.0, 8.01], [-1.54, 3.29, 8.05], [-1.54, 2.17, 9.62], [-3.08, 1.08, 9.59], [-3.08, 0.0, 11.13], [-1.54, 3.27, 11.14], [-1.54, 2.18, 12.67], [-3.08, 1.09, 12.67], [-3.08, 0.0, 14.21], [-1.54, 3.26, 14.21], [-1.54, 2.18, 15.75], [-3.08, 1.09, 15.75], [-3.08, 0.0, 17.28], [-1.54, 3.26, 17.28], [-1.54, 2.17, 18.82], [-3.08, 1.09, 18.84], [-3.08, -0.0, 20.39], [-1.55, 3.25, 20.35], [-1.53, 2.17, 21.9], [-3.09, 1.09, 22.0], [-3.15, -0.28, 23.44], [-1.54, 3.34, 23.36], [-1.54, 6.3, 6.78], [-3.08, 5.48, 6.54], [-3.08, 4.35, 8.01], [-1.54, 7.64, 8.05], [-1.54, 6.52, 9.62], [-3.08, 5.43, 9.59], [-3.08, 4.35, 11.13], [-1.54, 7.62, 11.14], [-1.54, 6.53, 12.67], [-3.08, 5.44, 12.67], [-3.08, 4.35, 14.21], [-1.54, 7.61, 14.21], [-1.54, 6.53, 15.75], [-3.08, 5.44, 15.75], [-3.08, 4.35, 17.28], [-1.54, 7.61, 17.28], [-1.54, 6.53, 18.82], [-3.08, 5.44, 18.8], [-3.08, 4.34, 20.31], [-1.53, 7.63, 20.35], [-1.53, 6.52, 21.87], [-3.09, 5.48, 21.77], [-3.01, 4.42, 23.26], [-1.55, 7.51, 23.4], [-7.69, -2.4, 6.78], [-0.0, 1.13, 6.54], [-0.0, 0.0, 8.01], [-7.69, -1.06, 8.05], [-7.69, -2.18, 9.62], [-0.0, 1.08, 9.59], [-0.0, 0.0, 11.13], [-7.69, -1.08, 11.14], [-7.69, -2.18, 12.67], [0.0, 1.09, 12.67], [-9.23, 4.35, 14.21], [-7.69, -1.09, 14.21], [-7.69, -2.18, 15.75], [-9.23, -3.26, 15.75], [-9.23, -4.35, 17.28], [-7.69, -1.09, 17.28], [-7.68, -2.17, 18.83], [-9.22, -3.26, 18.82], [-9.22, 4.35, 20.36], [-7.69, -1.08, 20.39], [-7.7, -2.14, 21.96], [-9.22, -3.25, 21.91], [-0.1, -0.05, 23.39], [-7.68, -0.98, 23.51], [-7.69, 1.95, 6.78], [-0.0, 5.48, 6.54], [-0.0, 4.35, 8.01], [-7.69, 3.29, 8.05], [-7.69, 2.17, 9.62], [-0.0, 5.43, 9.59], [-0.0, 4.35, 11.13], [-7.69, 3.27, 11.14], [-7.69, 2.18, 12.67], [0.0, 5.44, 12.67], [-9.23, 0.0, 14.21], [-7.69, 3.26, 14.21], [-7.69, 2.18, 15.75], [-9.23, 1.09, 15.75], [-9.23, 0.0, 17.28], [-7.69, 3.26, 17.28], [-7.7, 2.17, 18.82], [-0.01, 5.43, 18.81], [-9.23, -0.01, 20.34], [-7.69, 3.24, 20.37], [-7.7, 2.15, 21.93], [-9.23, 1.09, 21.83], [-0.02, 4.37, 23.36], [-7.74, 3.17, 23.47], [-5.2, 3.48, 36.54], [-7.66, -3.47, 36.72], [-1.13, 7.41, 36.13], [-1.11, 1.73, 36.25], [-4.02, 0.96, 36.1], [-6.34, -0.73, 35.89], [-2.47, 4.35, 35.26], [-0.54, 5.47, 35.39], [-7.52, 1.96, 35.19], [-3.59, -1.5, 34.59], [-5.95, 5.43, 34.66], [-8.75, -0.83, 34.3], [-8.74, 4.55, 34.25], [-2.35, 1.09, 33.83], [-4.76, 2.76, 33.93], [-0.8, 6.36, 33.16], [-7.91, 1.06, 33.16], [-5.75, 0.1, 33.06], [-1.76, 3.62, 32.45], [-4.23, 5.32, 32.46], [-6.98, 2.94, 32.05], [-7.04, -2.4, 32.13], [-0.59, 1.0, 31.7], [-3.0, -0.75, 31.69], [-8.28, 0.09, 31.08], [-6.13, 1.03, 30.99], [-3.98, 1.96, 30.9], [-0.03, 7.16, 30.29], [-2.44, 5.41, 30.28], [-5.27, -0.89, 29.92], [-5.21, 4.47, 29.88], [-7.97, -3.12, 29.55], [-1.28, 2.85, 29.65], [-6.48, 2.0, 28.87], [-4.38, 1.03, 28.78], [-2.26, 0.09, 28.88], [-7.35, -0.68, 27.9], [-0.52, 5.26, 27.99], [-3.43, 2.96, 27.77], [-3.29, 6.26, 27.62], [-5.98, 5.48, 27.48], [-8.86, 3.54, 27.9], [-4.68, 0.06, 26.72], [-2.5, 0.99, 26.78], [-0.47, 1.98, 26.94], [-5.33, 2.71, 25.61], [-7.83, 0.96, 25.44], [-1.66, 7.85, 25.71], [-1.6, 4.6, 25.47], [-4.48, 5.5, 25.06], [-7.31, -1.88, 25.26], [-2.71, 1.98, 24.76], [-0.25, 0.95, 24.98], [-7.72, 4.11, 25.54]], "largest_force_eV_per_A": 0.072}, "notes_on_the_results": {"warnings": ["Alone, the slab of SiC has states deep in its gap, as a face that isn't fully reconstructed does. Its bare levels, the dipole and the work may therefore be far from a real surface's, and so may the line-up where the crystals hardly bond."]}, "run_times": ["structure search with the learned potential PET-MAD and D3 (198 atoms): 486 s on 16 vCPUs (Intel Xeon).", "r²SCAN+rVV10 potentials and edges of a bulk crystal in our DFT code (2 atoms): 6 s on 16 vCPUs (Intel Xeon).", "HSE06 band edges of a bulk crystal in our DFT code (2 atoms): 8 s on 16 vCPUs (Intel Xeon).", "r²SCAN+rVV10 relaxation of a slab in our DFT code, 7 runs (54 to 198 atoms): 50 to 592 s each on 16 vCPUs (AMD EPYC, Intel Xeon).", "r²SCAN+rVV10 single point of a slab in our DFT code, 7 runs (54 to 198 atoms): 43 to 302 s each on 16 vCPUs (AMD EPYC, Intel Xeon)."]}